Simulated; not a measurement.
{"formula": "Ba12Zn6Al", "space_group": "Im-3", "property": "orbital make-up of the electronic states", "method": {"name": "r²SCAN, with Löwdin's projections of the states", "program": "our DFT code", "known_error": "In our tests on 61 crystals, our DFT code and VASP agreed within 0.05 eV on a centre and 1 point on a share nine times in ten, but another choice of orbitals often changes a share by 10 to 60% of itself, and typically moves a centre by 0.1 eV, or by 0.3 for an early metal's d and 0.7 for a metal's p."}, "notes": ["Our DFT code projects the states on free atoms' orbitals, made orthogonal by Löwdin's method, and our own script averages over energy, so counts and shares are approximate.", "The remaining notes are on the crystal's structure and ground state.", "r²SCAN can give a metal moments that are too large, or that the real one lacks, and can choose the wrong order."], "caution": "The crystal's structure or ground state is in some doubt; see the notes after the results.", "values": {"filled_shells": null, "shares_at_the_fermi_level_percent": null}, "structure": {"cell": {"a": 11.725}, "sites": [["Ba", "24g", 0, 0.186, 0.2944], ["Zn", "12e", 0.1077, 0, 0.5], ["Al", "2a", 0, 0, 0]], "relaxed_in": "r²SCAN", "starting_structure": "a guess, made by putting other elements into a known structure and scaling its cell"}, "ground_state": {"method": "r²SCAN", "program": "our DFT code", "energy_above_hull_meV_per_atom": 57, "magnetic_order": "ferromagnetic", "kind_of_order_is_decided_in_this_method": false}, "notes_on_the_results": {"notes": ["A run for this analysis departs from the ground state's: a moment differs by 0.90 μB. So one of the two isn't converged, or they are in different states. For that reason its figures, which follow, don't count as the crystal's values. Filled states per atom, of the shells that this analysis covers, with their centre, and in brackets their mean energies around the 10% and the 90% mark: Ba 5p, 6.0 electrons at −14.41 eV (−14.65 to −14.24); Zn 3d, 10.0 electrons at −7.37 eV (−7.66 to −7.15); Al 3p, 3.5 electrons at −0.50 eV (−1.31 to −0.15). Energies are from the Fermi level, and states are counted down to −17 eV. A shell may have gaps between its marks, and a little weight in a distant band can pull either one far out.", "A run for this analysis departs from the ground state's: a moment differs by 0.90 μB. So one of the two isn't converged, or they are in different states. For that reason its figures, which follow, don't count as the crystal's values. States at the Fermi level, per eV and per atom of each element: Ba 5d 0.561, Zn 3d 0.002 and Al 3p 0.582. So the states there are 70% Ba 5d, 6% Al 3p and 24% in other orbitals. The d shell of Ba is wide enough to take in part of its neighbours' states, so its share can be too high. All the states, of both spins, per eV and atom: 0.507 at the Fermi level. Below it they average 1.290 over 0.3 eV and 0.815 over 1.5 eV, and above it 1.242 and 1.135. Averaged over about 0.1 eV, the curve that gives those means has 1.367 at its own Fermi level, so the figures at the Fermi level depend much on how the states are smeared and sampled. Within 1.5 eV of the Fermi level, and averaged over about 0.1 eV, that density is highest (1.47) at +1.25 eV. It is lowest (0.41) at −1.10 eV.", "The remaining notes are on the crystal's structure and ground state.", "The magnetic order is undecided, since the lowest states are too close to rank with confidence."]}, "run_times": {"this_property": ["Our DFT code, r²SCAN single point with density of states, 4 runs (19 atoms, 8×8×8 k-mesh for the density of states, spin-polarised): from 2.3 min to 5.9 min (both of those: 7×7×7 k-mesh) on 16 vCPUs, summing to 18 min.", "Of these, the runs added for the analysis of the shells (methods run: r²SCAN) used 1.8 vCPU-hours.", "Of these, the runs added for the analysis of the Fermi level (methods run: r²SCAN) used 2.9 vCPU-hours.", "A calculation may also rest on runs that weren't added for it."]}}